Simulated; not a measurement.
{"title": "Sn (adatom) + Ga (top layer) → Sn (top layer) + Ga (adatom), on GaAs(110)", "sort": "incorporation of an adatom", "process": "epitaxy on GaAs from the vapour, or its doping, pretreatment or contamination", "equation": "Sn (adatom) + Ga (top layer) → Sn (top layer) + Ga (adatom)", "surface": "GaAs(110): unreconstructed, and the face of cleavage rather than the usual one of growth. It is clean.", "series": [{"series": "incorporation of an adatom, as the dopant changes (its sublattice: cation sites; crystal: GaAs; face: (110); cover: none)", "what_changes": "the dopant", "here": "Sn"}, {"series": "incorporation of an adatom, as the crystal changes (dopant: Sn; its sublattice: cation sites; face: (110); cover: none)", "what_changes": "the crystal", "here": "GaAs"}], "method": {"slab": "The slab has 5 atomic layers, and was built at the bulk's r²SCAN+rVV10 lattice constants. Its lowest layer is held, as is the underside's ending of H. The top's reconstruction and cover were chosen, and weren't tested against others. For this record DFT relaxed all but the 24 held atoms of the slab's 73 (Ga₃₀SnAs₃₀H₁₂), in a periodic cell of 11.98 by 11.30 Å at 90° (1.35 nm²) that is 25 Å high.", "dft": "Plane-wave PAW DFT in our DFT code, with a cutoff of 510 eV (around which the plane waves fade out), a 2×2 mesh of k-points shifted from Γ by 0.5 and 0.5 of a step, Gaussian smearing of 0.02 eV and a dipole correction. Structures were converged on r²SCAN+rVV10's own forces, to 0.03 eV/Å unless a doubt says otherwise, by our optimiser, in which a learned potential only chooses the next point. Each energy is then a single point with a search for lower electronic states, magnetic ones included. The values in HSE06-D3(BJ), rev-vdW-DF2, RPBE and ωB97M-V are such single points on r²SCAN+rVV10's structures, and not those methods' own minima or saddles. RPBE has no dispersion term, so can put a state that dispersion binds, as it does a large adsorbed molecule, far too high.", "search": "Where a state's sites or forms were searched, that was done with the potential PET-MAD (PET-MAD-S 1.6, learned from r²SCAN without spin), with D3(BJ) added. DFT relaxed the lowest few, and its lowest is given, passing over any that were seen to have split or swapped atoms. A lower form may exist."}, "known_errors": ["This sort of energy hasn't been checked against measurements.", "On our structures, mostly of non-metals, VASP's single points repeated 133 of r²SCAN+rVV10's barriers to 0.008 eV on average (1% of their mean size), and 159 reaction energies to 0.012 eV (1%). A finer k-mesh moved such values by under 0.01 eV on average (under 1%), and by 0.17 eV at most.", "Energies are electronic ones, extrapolated to no smearing, with no zero-point, thermal or entropy terms and no spin–orbit coupling. They hold for this slab and coverage, and the slab's size wasn't varied for this case."], "values": [{"quantity": "incorporation energy", "definition": "The change in energy as an adatom of Sn and one Ga atom of the top layer swap roles, which is negative where that is favoured. Each adatom is in the lowest place that was found near the site, other than those in which it enters the lattice, which can be lower. No path between the two was calculated.", "eV": {"r²SCAN+rVV10": -0.03, "HSE06-D3(BJ)": -0.11, "rev-vdW-DF2": -0.14, "RPBE": -0.11, "ωB97M-V": -0.14}, "agreement": "The slab's 4 methods with dispersion agree on the sign, and span 0.11 eV."}], "states": {"about": "All of these are r²SCAN+rVV10's, unless a key names another method. An atom's number is its place in the cell, and a bonded neighbour is any atom within about 1.3 times the sum of the covalent radii, which at a saddle can be a mere contact. A slab's gap and edges are those of the whole thin slab at its k-points, surface states and underside included, so they aren't the material's own. Those points omit Γ, so they can overstate even the slab's gap, and serve only to compare states. The dipole is the whole cell's, and is positive where its positive end is on top.", "each": [{"state": "Sn as an adatom", "formula": "Ga₃₀SnAs₃₀H₁₂", "forms_relaxed_by_dft": 3, "bonded_neighbours_Å": {"Sn73": "Ga4 2.80, Ga5 2.81, As8 2.96, As2 3.06", "Ga5": "As3 2.44, As17 2.46, As2 2.48, Sn73 2.81"}, "bader_charges_e": {"Sn73": 0.37, "Ga5": 0.51}, "gap_eV": {"r²SCAN+rVV10": 1.2, "HSE06-D3(BJ)": 1.55}, "band_edges_from_the_vacuum_eV": {"r²SCAN+rVV10": {"highest_filled": -5.08, "lowest_empty": -3.88}, "HSE06-D3(BJ)": {"highest_filled": -5.19, "lowest_empty": -3.64}}, "dipole_e_Å": 0.03, "positions_Å": "As2 3.99 1.12 15.44; As3 7.97 1.20 15.57; Ga4 2.00 2.57 15.14; Ga5 5.99 2.56 15.14; As8 3.99 6.74 15.34; As17 6.00 4.12 13.23; Sn73 3.99 4.00 16.47"}, {"state": "Sn in the top layer, and the Ga atom that it displaced as an adatom nearby", "formula": "Ga₃₀SnAs₃₀H₁₂", "forms_relaxed_by_dft": 6, "bonded_neighbours_Å": {"Ga73": "As2 2.61, As1 2.79, As22 3.05, Ga10 2.63", "Sn5": "As3 2.73, As17 2.74, As2 2.86"}, "bader_charges_e": {"Ga73": 0.44, "Sn5": 0.64}, "gap_eV": {"r²SCAN+rVV10": 1.5, "HSE06-D3(BJ)": 1.85}, "band_edges_from_the_vacuum_eV": {"r²SCAN+rVV10": {"highest_filled": -5.24, "lowest_empty": -3.74}, "HSE06-D3(BJ)": {"highest_filled": -5.38, "lowest_empty": -3.53}}, "dipole_e_Å": 0.04, "positions_Å": "As1 0.08 1.16 15.38; As2 3.85 1.12 15.40; As3 7.99 1.02 15.56; Sn5 6.04 2.92 15.83; Ga10 1.98 -3.10 15.04; As17 5.97 4.09 13.35; As22 2.00 -1.53 13.14; Ga73 2.07 -0.68 16.07"}]}, "run_times": ["relaxations with the learned potential PET-MAD and D3(BJ), 2 runs (73 atoms): 94 to 95 s each on 8 vCPUs (AMD EPYC).", "r²SCAN+rVV10 relaxation in our DFT code, with the learned potential PET-MAD choosing the steps, 9 runs (73 atoms): 63 to 316 s each on 16 vCPUs (AMD EPYC, Intel Xeon).", "r²SCAN+rVV10 single point in our DFT code, with a search for lower electronic states, 9 runs (73 atoms): 124 to 249 s each on 16 vCPUs (AMD EPYC, Intel Xeon).", "rev-vdW-DF2 single point in our DFT code, with a search for lower electronic states, 2 runs (73 atoms): 90 to 109 s each on 16 vCPUs (AMD EPYC, Intel Xeon).", "RPBE single point in our DFT code, with a search for lower electronic states, 2 runs (73 atoms): 58 to 81 s each on 16 vCPUs (AMD EPYC).", "HSE06-D3(BJ) single point in our DFT code, with a search for lower electronic states (73 atoms): 742 s on 16 vCPUs (AMD EPYC).", "ωB97M-V single point in our DFT code, with a search for lower electronic states (73 atoms): 3,018 s on 16 vCPUs (AMD EPYC).", "HSE06-D3(BJ) single point in our DFT code, with a search for lower electronic states (73 atoms): 22 s on one H100.", "ωB97M-V single point in our DFT code, with a search for lower electronic states (73 atoms): 61 s on one H100."]}